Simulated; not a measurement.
{"material": "P4₂/nmc ZrO₂(001) on F-43m GaAs(100)", "family": "junctions of semiconductors and insulators", "design": {"substrate": "GaAs", "film": "ZrO2 P4_2/nmc", "fit": 1}, "method": "One abrupt interface between two stoichiometric slabs in vacuum, at 0 K, with the film strained to the substrate. Indices are on the axes of each space group's standard setting. Each crystal was relaxed beforehand in r²SCAN+rVV10 in VASP. The learned potential PET-MAD ranked its faces and endings, and with D3 chose the arrangement, and but for magnetic metals and some other magnets set the film's thinning and inner displacements and each slab's far face, which DFT holds as they are. r²SCAN+rVV10 in our DFT code (PAW, 480 eV, dipole correction) relaxed up to 6 Å on each side of the interface, and the same atoms of each slab alone, for up to three pairs of endings. The values are those of the pair with the highest work of separation less the cost of its two cuts, which is the potential's less what the bare slabs gain in DFT. Band edges are those of the unstrained bulk crystals in HSE06, plus any spin–orbit shift from r²SCAN in VASP, lined up by the atoms' potentials in each slab's middle, and followed to the interface along any field there.", "check_against_measurements": {"summary": "The valence offsets were compared with published measurements on 103 pairs, whatever face was measured, and the conduction offsets on 40, many of them derived from measured gaps. They were 0.91 and 0.93 eV off (root mean square). Half of the valence offsets were within 0.38 eV, but 19 missed by over 1 eV, and the worst by 3.9 eV. Sorted afterwards, those with a face that is said to be made neutral by a partly filled plane, or with a warning of a field, did no better than predicting no change, and those with a gap of over 6 eV were about 1.2 eV off. The work and the dipole are unchecked. About a fifth of the library was added after this comparison: most of its magnets, ordered alloys and semimetals, every crystal of over 24 atoms, and those with Pr, Nd or a noble gas.", "properties": {"valence offset": {"bar": "missed, with a mean error in a change of 0.92 eV, against a bar of 0.35 and 1.76 for predicting no change", "least_change_taken_as_resolved": "0.95 eV"}, "conduction offset": {"bar": "missed, with a mean error in a change of 0.70 eV, against a bar of 0.35 and 1.42 for predicting no change", "least_change_taken_as_resolved": "0.95 eV"}}}, "known_limit": "Our DFT code often warns that a k-mesh, which is shifted off Γ, lacks the crystal's symmetry. For 107 bulk crystals with that warning, the HSE06 gaps were within 0.1 eV of VASP's. Its effect on the slabs is untested.", "warnings": ["Nothing tests how far the two crystals would react in time, or whether this interface could be grown. Other faces, endings or oxygen contents can give very different values."], "caution": "Some of these results are doubtful; see the notes after them.", "substrate": {"formula": "GaAs", "space_group": "F-43m", "lattice_lengths_A": [5.65, 5.65, 5.65], "face": "(100)", "cells_in_the_ending": 2, "outer_planes_before_relaxing": "Ga, As₂ at 1.4 Å, Ga₂ at 2.8 Å", "on_the_relaxed_bare_face": "each element's outermost atom lies at a depth of 0.0 Å for Ga and 0.1 Å for As", "hse06_gap_eV": 1.31, "r2scan_rvv10_gap_without_spin_orbit_coupling_eV": 1.02, "spin_orbit_coupling_included": true, "bare_ionisation_energy_eV": 4.86, "bare_electron_affinity_eV": 3.55}, "film": {"formula": "ZrO2", "space_group": "P4_2/nmc", "lattice_lengths_A": [3.596, 3.596, 5.201], "face": "(001)", "cells_in_the_ending": 1, "outer_planes_before_relaxing": "O, Zr at 1.0 Å, O at 2.1 Å, O at 2.6 Å", "on_the_relaxed_bare_face": "each element's outermost atom lies at a depth of 0.0 Å for O and 0.9 Å for Zr", "note": "The lattice lengths are the unstrained crystal's, and the bare levels the strained film's.", "hse06_gap_eV": 5.69, "r2scan_rvv10_gap_without_spin_orbit_coupling_eV": 4.58, "spin_orbit_coupling_included": true, "bare_ionisation_energy_eV": 8.9, "bare_electron_affinity_eV": 3.21}, "fit": "5 cells of ZrO₂(001) on 4 of GaAs(100), with [120] along [01-1], in 63.8 Å² and 169 atoms; the film is strained by −0.6% and −0.6% in the plane and +0.4% along its normal", "values": {"valence_offset_eV": -4.53, "conduction_offset_eV": -0.14, "work_of_separation_J_per_m2": 0.48, "shortest_distance_across_A": 1.97, "interface_dipole_eV": -0.48, "alignment": "between types I and II, as the two conduction edges are nearly level"}, "standard_errors": {}, "definitions": {"valence_offset_eV": "The film's valence edge less the substrate's.", "conduction_offset_eV": "The film's conduction edge less the substrate's.", "work_of_separation_J_per_m2": "The energy to part the interface into two relaxed slabs, with the film still strained.", "shortest_distance_across_A": "The shortest distance between an atom of the substrate and one of the film.", "interface_dipole_eV": "How far joining raises the film's levels against the substrate's, from where a common vacuum level puts them."}, "search": ["the learned potential PET-MAD, with D3's dispersion, relaxed 32 placings of 2 pairs of endings, and has a work of separation of 0.56 J/m² for this one", "GaAs(100) is made neutral by a partly filled outer plane, and ends, before relaxing and in 2 cells of its face, in Ga, As₂ at 1.4 Å, Ga₂ at 2.8 Å", "ZrO₂ ends, before relaxing and in one cell of its face, in O, Zr at 1.0 Å, O at 2.1 Å, O at 2.6 Å"], "other_endings": ["in the same DFT with GaAs ending in As, Ga₂ at 1.4 Å, As₂ at 2.8 Å, which ranks 0.19 J/m² behind: valence offset −3.93 eV, conduction offset +0.46 eV, dipole −0.08 eV and work of separation 0.65 J/m², with a bare ionisation energy of 5.06 eV for GaAs and O–As nearest across (its joined cell's furthest atom, of Ga, moved 2.08 Å; less sure, for states deep in a bare slab's gap, a rearranged joined cell, a rearranged bare slab and the start of a reaction or of mixing)"], "bonding": "shortest distance across 1.97 Å (O–Ga, the film's atom first); contacts within 1.17 times their covalent radii and 0.7 Å of both atoms' shortest: O–Ga 4.7 per nm² at 1.97–2.05 Å, Zr–As 4.7 per nm² at 3.23–3.42 Å", "structure": {"cell_A": [[0.0, 7.99, 0.0], [-7.99, 0.0, 0.0], [0.0, 0.0, 53.76]], "symbols": "Ga As As Ga Ga As As Ga Ga As As Ga Ga As As Ga Ga As As Ga Ga As As Ga Ga As As Ga Ga As As Ga Ga As As Ga Ga As As Ga Ga As As Ga Ga As As Ga Ga As As Ga Ga As As Ga Ga As As Ga Ga As As Ga O Zr O O Zr O O Zr O O Zr O O Zr O O Zr O O Zr O O Zr O O Zr O O Zr O O Zr O O Zr O O Zr O O Zr O O Zr O O Zr O O Zr O O Zr O O Zr O O Zr O O Zr O O Zr O O Zr O O Zr O O Zr O O Zr O O Zr O O Zr O O Zr O O Zr O O Zr O O Zr O O Zr O O Zr O O Zr O", "substrate_atoms": 64, "positions_from_the_learned_potential_A": [[-7.99, 7.99, 6.86], [-0.0, 5.7, 6.95], [-0.01, 2.29, 6.95], [-2.0, 5.99, 8.46], [-2.0, 2.0, 8.46], [-2.0, 3.99, 9.91], [-5.99, 3.99, 9.91], [-3.99, 3.99, 11.32], [-0.0, 3.99, 11.32], [-0.0, 5.99, 12.73], [-0.0, 2.0, 12.73], [-2.0, 5.99, 14.14], [-2.0, 2.0, 14.14], [-2.0, 3.99, 15.55], [-5.99, 3.99, 15.55], [-7.99, 0.0, 16.97], [-7.99, 3.99, 16.97], [-0.0, 5.99, 18.38], [-0.0, 2.0, 18.38], [-2.0, 5.99, 19.79], [-2.0, 2.0, 19.79], [-2.0, 3.99, 21.2], [-5.99, 3.99, 21.2], [-0.0, 7.98, 22.63], [-0.02, 4.02, 22.61], [-0.05, 5.98, 24.06], [-0.06, 2.01, 23.96], [-6.02, 1.94, 25.29], [-2.0, 2.1, 25.49], [-1.87, 4.01, 27.04], [-5.44, 3.83, 26.73], [-7.57, 3.7, 27.74], [-3.99, 3.99, 6.86], [-4.0, 1.71, 6.95], [-4.0, 6.28, 6.95], [-6.0, 2.0, 8.46], [-6.0, 5.99, 8.46], [-6.0, 7.99, 9.91], [-2.0, 7.99, 9.91], [-7.99, 0.0, 11.32], [-3.99, 0.0, 11.32], [-3.99, 2.0, 12.73], [-3.99, 5.99, 12.73], [-5.99, 2.0, 14.14], [-5.99, 5.99, 14.14], [-5.99, 0.0, 15.55], [-2.0, 0.0, 15.55], [-3.99, 3.99, 16.97], [-3.99, 0.0, 16.97], [-3.99, 2.0, 18.38], [-3.99, 5.99, 18.38], [-5.99, 2.0, 19.79], [-5.99, 5.99, 19.79], [-5.99, 0.0, 21.2], [-2.0, 0.0, 21.2], [-3.99, 4.02, 22.65], [-3.97, 7.96, 22.63], [-3.95, 1.99, 23.98], [-3.95, 6.0, 24.1], [-1.97, 6.06, 25.65], [-6.02, 5.9, 25.45], [-6.64, 7.96, 26.74], [-2.04, 0.19, 27.03], [-4.4, 0.24, 27.34], [-2.63, 1.12, 46.9], [-3.43, 7.51, 45.94], [-5.03, 0.31, 45.0], [-2.63, 1.12, 44.28], [-4.22, 1.94, 43.3], [-5.01, 0.33, 42.28], [-2.62, 1.13, 41.68], [-3.42, 7.53, 40.67], [-5.01, 0.34, 39.62], [-2.62, 1.14, 39.1], [-4.22, 1.94, 38.06], [-5.02, 0.34, 37.01], [-2.62, 1.14, 36.49], [-3.42, 7.53, 35.45], [-5.01, 0.36, 34.39], [-2.61, 1.17, 33.79], [-4.25, 1.95, 32.86], [-4.82, 0.29, 31.8], [-2.26, 1.06, 30.98], [-3.22, 7.44, 30.26], [-4.74, 0.4, 29.25], [-4.23, 5.91, 46.9], [-5.03, 4.31, 45.94], [-6.62, 5.11, 45.0], [-4.23, 5.91, 44.28], [-5.82, 6.73, 43.3], [-6.61, 5.13, 42.28], [-4.21, 5.93, 41.68], [-5.02, 4.33, 40.67], [-6.61, 5.13, 39.62], [-4.22, 5.93, 39.1], [-5.81, 6.73, 38.06], [-6.61, 5.13, 37.01], [-4.22, 5.93, 36.49], [-5.02, 4.33, 35.45], [-6.59, 5.17, 34.38], [-4.19, 5.95, 33.8], [-5.78, 6.74, 32.81], [-6.57, 5.11, 31.78], [-4.16, 5.83, 31.09], [-5.11, 4.33, 30.13], [-6.85, 4.98, 29.17], [-7.43, 7.51, 46.9], [-0.23, 5.91, 45.94], [-1.83, 6.7, 45.0], [-7.42, 7.51, 44.28], [-1.02, 0.34, 43.3], [-1.82, 6.73, 42.28], [-7.41, 7.53, 41.68], [-0.22, 5.93, 40.67], [-1.82, 6.73, 39.62], [-7.41, 7.53, 39.1], [-1.02, 0.34, 38.06], [-1.82, 6.73, 37.01], [-7.41, 7.53, 36.49], [-0.22, 5.93, 35.45], [-1.8, 6.76, 34.41], [-7.38, 7.55, 33.77], [-1.0, 0.4, 32.83], [-1.74, 6.69, 31.85], [-7.25, 7.5, 31.0], [-0.26, 5.89, 30.31], [-1.87, 6.34, 29.29], [-1.03, 4.31, 46.9], [-1.83, 2.71, 45.94], [-3.43, 3.51, 45.0], [-1.03, 4.31, 44.28], [-2.62, 5.13, 43.3], [-3.42, 3.53, 42.28], [-1.02, 4.33, 41.68], [-1.82, 2.73, 40.67], [-3.42, 3.53, 39.62], [-1.02, 4.33, 39.1], [-2.62, 5.13, 38.06], [-3.42, 3.53, 37.01], [-1.02, 4.33, 36.49], [-1.82, 2.73, 35.45], [-3.41, 3.57, 34.39], [-0.99, 4.34, 33.85], [-2.61, 5.07, 32.85], [-3.24, 3.4, 31.84], [-0.97, 4.23, 31.2], [-1.89, 2.8, 30.07], [-3.63, 3.32, 29.33], [-5.83, 2.71, 46.9], [-6.62, 1.11, 45.94], [-0.23, 1.91, 45.0], [-5.82, 2.71, 44.28], [-7.41, 3.53, 43.3], [-0.22, 1.93, 42.28], [-5.81, 2.73, 41.68], [-6.61, 1.14, 40.67], [-0.22, 1.94, 39.62], [-5.81, 2.73, 39.1], [-7.41, 3.53, 38.06], [-0.22, 1.94, 37.01], [-5.81, 2.73, 36.49], [-6.61, 1.14, 35.45], [-0.23, 1.94, 34.38], [-5.81, 2.76, 33.86], [-7.42, 3.52, 32.83], [-7.94, 1.84, 31.81], [-5.69, 2.71, 31.17], [-6.52, 1.16, 30.16], [-7.89, 2.31, 29.16]], "relaxed_positions_A": [[-7.99, 7.99, 6.86], [-0.0, 5.7, 6.95], [-0.01, 2.29, 6.95], [-2.0, 5.99, 8.46], [-2.0, 2.0, 8.46], [-2.0, 3.99, 9.91], [-5.99, 3.99, 9.91], [-3.99, 3.99, 11.32], [0.0, 3.99, 11.32], [0.0, 5.99, 12.73], [0.0, 2.0, 12.73], [-2.0, 5.99, 14.14], [-2.0, 2.0, 14.14], [-2.0, 3.99, 15.55], [-5.99, 3.99, 15.55], [-7.99, 0.0, 16.97], [-7.99, 3.99, 16.97], [0.0, 5.99, 18.38], [0.0, 2.0, 18.38], [-2.0, 5.99, 19.79], [-2.0, 2.0, 19.79], [-2.0, 3.99, 21.2], [-5.99, 3.99, 21.2], [0.0, 7.98, 22.63], [-0.02, 4.03, 22.6], [-0.04, 5.98, 24.07], [-0.04, 2.03, 23.98], [-6.01, 1.96, 25.32], [-1.99, 2.11, 25.48], [-1.9, 4.02, 27.04], [-5.41, 3.85, 26.81], [-7.6, 3.7, 27.68], [-3.99, 3.99, 6.86], [-4.0, 1.71, 6.95], [-4.0, 6.28, 6.95], [-6.0, 2.0, 8.46], [-6.0, 5.99, 8.46], [-6.0, 7.99, 9.91], [-2.0, 7.99, 9.91], [-7.99, 0.0, 11.32], [-3.99, 0.0, 11.32], [-3.99, 2.0, 12.73], [-3.99, 5.99, 12.73], [-5.99, 2.0, 14.14], [-5.99, 5.99, 14.14], [-5.99, 0.0, 15.55], [-2.0, 0.0, 15.55], [-3.99, 3.99, 16.97], [-3.99, 0.0, 16.97], [-3.99, 2.0, 18.38], [-3.99, 5.99, 18.38], [-5.99, 2.0, 19.79], [-5.99, 5.99, 19.79], [-5.99, 0.0, 21.2], [-2.0, 0.0, 21.2], [-4.0, 4.02, 22.65], [-3.98, 7.96, 22.62], [-3.96, 1.98, 23.99], [-3.96, 6.02, 24.12], [-1.97, 6.07, 25.63], [-6.02, 5.91, 25.48], [-6.65, 7.98, 26.83], [-2.01, 0.2, 27.06], [-4.38, 0.28, 27.29], [-2.59, 1.09, 46.85], [-3.38, 7.48, 45.89], [-4.98, 0.28, 44.94], [-2.58, 1.09, 44.22], [-4.17, 1.91, 43.24], [-4.97, 0.3, 42.23], [-2.57, 1.1, 41.63], [-3.37, 7.5, 40.61], [-4.97, 0.31, 39.57], [-2.57, 1.1, 39.05], [-4.17, 1.91, 38.0], [-4.97, 0.31, 36.96], [-2.57, 1.11, 36.44], [-3.37, 7.5, 35.39], [-4.98, 0.3, 34.37], [-2.58, 1.11, 33.77], [-4.2, 1.91, 32.78], [-4.88, 0.28, 31.77], [-2.35, 1.07, 31.01], [-3.25, 7.44, 30.21], [-4.74, 0.42, 29.23], [-4.19, 5.88, 46.85], [-4.98, 4.28, 45.89], [-6.58, 5.08, 44.94], [-4.18, 5.88, 44.22], [-5.77, 6.7, 43.24], [-6.57, 5.1, 42.23], [-4.17, 5.9, 41.63], [-4.97, 4.3, 40.61], [-6.57, 5.1, 39.57], [-4.17, 5.9, 39.05], [-5.77, 6.7, 38.0], [-6.57, 5.1, 36.96], [-4.17, 5.9, 36.44], [-4.97, 4.3, 35.39], [-6.56, 5.11, 34.36], [-4.17, 5.89, 33.76], [-5.75, 6.68, 32.74], [-6.63, 5.12, 31.75], [-4.25, 5.83, 31.01], [-5.12, 4.3, 30.0], [-6.92, 4.97, 29.14], [-7.38, 7.48, 46.85], [-0.19, 5.88, 45.89], [-1.79, 6.67, 44.94], [-7.38, 7.48, 44.22], [-0.98, 0.31, 43.24], [-1.77, 6.7, 42.23], [-7.36, 7.5, 41.63], [-0.18, 5.9, 40.61], [-1.77, 6.7, 39.57], [-7.37, 7.5, 39.05], [-0.97, 0.31, 38.0], [-1.77, 6.7, 36.96], [-7.37, 7.5, 36.44], [-0.18, 5.9, 35.39], [-1.77, 6.7, 34.39], [-7.36, 7.49, 33.74], [-0.96, 0.36, 32.76], [-1.79, 6.69, 31.83], [-7.34, 7.53, 30.96], [-0.29, 5.88, 30.25], [-1.94, 6.29, 29.27], [-0.99, 4.28, 46.85], [-1.78, 2.68, 45.89], [-3.38, 3.48, 44.94], [-0.99, 4.28, 44.22], [-2.57, 5.1, 43.24], [-3.37, 3.5, 42.23], [-0.97, 4.3, 41.63], [-1.77, 2.7, 40.61], [-3.37, 3.5, 39.57], [-0.98, 4.3, 39.05], [-2.57, 5.1, 38.0], [-3.37, 3.5, 36.96], [-0.97, 4.3, 36.44], [-1.77, 2.7, 35.39], [-3.37, 3.52, 34.38], [-0.96, 4.28, 33.82], [-2.56, 5.03, 32.8], [-3.3, 3.42, 31.82], [-1.02, 4.23, 31.18], [-1.88, 2.77, 30.02], [-3.64, 3.24, 29.31], [-5.78, 2.68, 46.85], [-6.58, 1.08, 45.89], [-0.19, 1.88, 44.94], [-5.78, 2.68, 44.22], [-7.37, 3.5, 43.24], [-0.17, 1.9, 42.23], [-5.77, 2.7, 41.63], [-6.57, 1.11, 40.61], [-0.17, 1.91, 39.57], [-5.77, 2.7, 39.05], [-7.37, 3.5, 38.0], [-0.18, 1.91, 36.96], [-5.77, 2.7, 36.44], [-6.57, 1.11, 35.39], [-0.19, 1.88, 34.35], [-5.77, 2.71, 33.8], [-7.37, 3.49, 32.75], [-8.01, 1.85, 31.76], [-5.75, 2.72, 31.08], [-6.55, 1.14, 30.05], [-7.94, 2.29, 29.13]], "largest_force_eV_per_A": 0.032}, "notes_on_the_results": {"warnings": ["GaAs's bare levels, and so the dipole, are those of its partly filled plane, and may be far from a real surface's. So may the line-up, where the crystals hardly bond."]}, "run_times": ["structure search with the learned potential PET-MAD and D3 (169 atoms): 476 s on 16 vCPUs (AMD EPYC).", "r²SCAN+rVV10 potentials and edges of a bulk crystal in our DFT code, 2 runs (2 to 6 atoms): 4 to 9 s each on 16 vCPUs (AMD EPYC, Intel Xeon).", "HSE06 band edges of a bulk crystal in our DFT code, 2 runs (2 to 6 atoms): 6 to 11 s each on 16 vCPUs (AMD EPYC, Intel Xeon).", "r²SCAN+rVV10 relaxation of a slab in our DFT code, 5 runs (64 to 169 atoms): 45 to 1,201 s each on 16 vCPUs (AMD EPYC, Intel Xeon).", "r²SCAN+rVV10 single point of a slab in our DFT code, 5 runs (64 to 169 atoms): 71 to 320 s each on 16 vCPUs (AMD EPYC)."]}